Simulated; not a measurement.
{"formula": "Y3Pd2Si4", "space_group": "C2/m", "property": "plasma frequency and Fermi velocity", "method": {"name": "r²SCAN", "program": "The DFT code and BoltzTraP2 26.3.1", "known_error": "In our tests on 28 metals, its plasma frequencies missed the measured ones by 13% in the median and were mostly too high, most of all in the magnets Fe and FeSn, at 1.7 and 2.6 times the measured."}, "notes": ["BoltzTraP2 interpolated the bands from 7050 irreducible k-points. The sums over the Fermi surface are at 300 K, without spin–orbit coupling. The plasma frequency is Drude's, unscreened. All electrons are taken to have one mean free path λ, which isn't calculated. Correlations that make electrons heavier are left out."], "structure": {"cell": {"a": 10.81, "b": 4.09, "c": 8.19, "beta": 102.14}, "sites": [["Y", "2a", 0, 0, 0], ["Y", "4i", 0.3359, 0, 0.3326], ["Pd", "4i", 0.3893, 0, 0.7221], ["Si", "4i", 0.0539, 0, 0.3896], ["Si", "4i", 0.2772, 0, 0.9401]], "relaxed_in": "r²SCAN", "starting_structure": "a guess, made by putting other elements into a known structure and scaling its cell"}, "values": {"plasma_frequency_eV": 3.34, "rms_fermi_velocity_1e5_m_per_s": 4.76, "resistivity_times_mean_free_path_1e-16_ohm_m2": 22.5, "lowest_plasma_frequency_eV": 2.35, "highest_plasma_frequency_eV": 3.96, "resistivity_times_mean_free_path_along_best_axis_1e-16_ohm_m2": 16.9, "resistivity_times_mean_free_path_along_worst_axis_1e-16_ohm_m2": 39.8}, "ground_state": {"method": "r²SCAN", "program": "dft", "energy_above_hull_meV_per_atom": 20, "magnetic_order": "none"}, "notes_on_the_results": {"notes": ["The plasma frequency is 3.96 eV along b, 3.49 at 7° from [10−1] and 2.35 at 23° from [101], with a root mean square of 3.34. On their own k-mesh, these sums have 0.37 states per eV and atom at the Fermi level.", "The resistivity times λ is 16.9 × 10⁻¹⁶ Ω m² along b, 20.6 at 11° from [10−1] and 39.8 at 22° from the normal to the ab plane, with a harmonic mean of 22.5."]}, "run_times": {"this_property": ["r²SCAN single point with band energies, 13 runs (9 atoms, 240 k-points): from 10 s (bands at 132 k-points) to 30 s (bands at 1,762 k-points) on 16 vCPUs (AMD EPYC), summing to 4.4 min.", "BoltzTraP2, band interpolation and Boltzmann transport, 4 runs (9 atoms): from 3 s (5 bands, 132 irreducible k-points) to 49 s (6 bands, 2,684 irreducible k-points) on 4 vCPUs (AMD EPYC), summing to 64 s.", "BoltzTraP2, band interpolation and Boltzmann transport (9 atoms, 6 bands, 7,050 irreducible k-points): 2.3 min on 32 vCPUs (AMD EPYC).", "Together these used 2.5 vCPU-hours."]}}